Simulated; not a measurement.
{"material": "R-3c Ba₃W₂O₉(01-12) on I-42d SiO₂(100)", "family": "junctions of semiconductors and insulators", "design": {"substrate": "SiO2 I-42d", "film": "Ba3W2O9", "fit": 1}, "method": "One abrupt interface between two stoichiometric slabs in vacuum, at 0 K, with the film strained to the substrate. Indices are on the axes of each space group's standard setting. Each crystal was relaxed beforehand in r²SCAN+rVV10 in VASP. The learned potential PET-MAD ranked its faces and endings, and with D3 chose the arrangement, and but for magnetic metals and some other magnets set the film's thinning and inner displacements and each slab's far face, which DFT holds as they are. r²SCAN+rVV10 in our DFT code (PAW, 480 eV, dipole correction) relaxed up to 6 Å on each side of the interface, and the same atoms of each slab alone, for up to three pairs of endings. The values are those of the pair with the highest work of separation less the cost of its two cuts, which is the potential's less what the bare slabs gain in DFT. Band edges are those of the unstrained bulk crystals in HSE06, plus any spin–orbit shift from r²SCAN in VASP, lined up by the atoms' potentials in each slab's middle, and followed to the interface along any field there.", "check_against_measurements": {"summary": "The valence offsets were compared with published measurements on 103 pairs, whatever face was measured, and the conduction offsets on 40, many of them derived from measured gaps. They were 0.91 and 0.93 eV off (root mean square). Half of the valence offsets were within 0.38 eV, but 19 missed by over 1 eV, and the worst by 3.9 eV. Sorted afterwards, those with a face that is said to be made neutral by a partly filled plane, or with a warning of a field, did no better than predicting no change, and those with a gap of over 6 eV were about 1.2 eV off. The work and the dipole are unchecked. About a fifth of the library was added after this comparison: most of its magnets, ordered alloys and semimetals, every crystal of over 24 atoms, and those with Pr, Nd or a noble gas.", "properties": {"valence offset": {"bar": "missed, with a mean error in a change of 0.92 eV, against a bar of 0.35 and 1.76 for predicting no change", "least_change_taken_as_resolved": "0.95 eV"}, "conduction offset": {"bar": "missed, with a mean error in a change of 0.70 eV, against a bar of 0.35 and 1.42 for predicting no change", "least_change_taken_as_resolved": "0.95 eV"}}}, "known_limit": "Our DFT code often warns that a k-mesh, which is shifted off Γ, lacks the crystal's symmetry. For 107 bulk crystals with that warning, the HSE06 gaps were within 0.1 eV of VASP's. Its effect on the slabs is untested.", "warnings": ["Only those faces of Ba₃W₂O₉ that have small cells were tried, so it may have one of lower energy.", "Nothing tests how far the two crystals would react in time, or whether this interface could be grown. Other faces, endings or oxygen contents can give very different values."], "caution": "Some of these results are doubtful; see the notes after them.", "substrate": {"formula": "SiO2", "space_group": "I-42d", "lattice_lengths_A": [4.886, 4.886, 7.298], "face": "(100)", "cells_in_the_ending": 1, "outer_planes_before_relaxing": "O, O at 0.7 Å, Si₂ at 1.2 Å, O at 1.7 Å (the cut goes through a plane of O₂, and leaves it partly filled, with O)", "on_the_relaxed_bare_face": "each element's outermost atom lies at a depth of 0.0 Å for O and 1.1 Å for Si", "hse06_gap_eV": 7.83, "r2scan_rvv10_gap_without_spin_orbit_coupling_eV": 6.53, "spin_orbit_coupling_included": false, "bare_ionisation_energy_eV": 9.8, "bare_electron_affinity_eV": 1.97}, "film": {"formula": "Ba3W2O9", "space_group": "R-3c", "lattice_lengths_A": [10.1, 10.1, 13.839], "face": "(01-12)", "cells_in_the_ending": 1, "outer_planes_before_relaxing": "O₂, Ba₂O₂ at 0.9 Å, W₂O₂ at 1.6 Å, O₂ at 1.8 Å (the cut goes through a plane of O₄, and leaves it partly filled, with O₂)", "on_the_relaxed_bare_face": "each element's outermost atom lies at a depth of 0.0 Å for O, 1.0 Å for Ba and 1.3 Å for W", "note": "The lattice lengths are the unstrained crystal's, and the bare levels the strained film's.", "hse06_gap_eV": 4.92, "r2scan_rvv10_gap_without_spin_orbit_coupling_eV": 3.89, "spin_orbit_coupling_included": true, "bare_ionisation_energy_eV": 7.18, "bare_electron_affinity_eV": 2.26}, "fit": "1 cell of Ba₃W₂O₉(01-12) on 2 of SiO₂(100), with [01-1-1] along [001], in 71.3 Å² and 208 atoms; the film is strained by −1.8% and −3.3% in the plane and +3.0% along its normal", "values": {"valence_offset_eV": 1.43, "conduction_offset_eV": -1.48, "work_of_separation_J_per_m2": 1.12, "shortest_distance_across_A": 1.64, "interface_dipole_eV": -1.19, "alignment": "straddling (type I), with the lower conduction edge in Ba₃W₂O₉ and the higher valence edge in Ba₃W₂O₉"}, "standard_errors": {}, "definitions": {"valence_offset_eV": "The film's valence edge less the substrate's.", "conduction_offset_eV": "The film's conduction edge less the substrate's.", "work_of_separation_J_per_m2": "The energy to part the interface into two relaxed slabs, with the film still strained.", "shortest_distance_across_A": "The shortest distance between an atom of the substrate and one of the film.", "interface_dipole_eV": "How far joining raises the film's levels against the substrate's, from where a common vacuum level puts them."}, "search": ["the learned potential PET-MAD, with D3's dispersion, relaxed 32 placings, and has a work of separation of 1.53 J/m² for this one", "SiO₂ ends, before relaxing and in one cell of its face, in O, O at 0.7 Å, Si₂ at 1.2 Å, O at 1.7 Å (the cut goes through a plane of O₂, and leaves it partly filled, with O)", "Ba₃W₂O₉ ends, before relaxing and in one cell of its face, in O₂, Ba₂O₂ at 0.9 Å, W₂O₂ at 1.6 Å, O₂ at 1.8 Å (the cut goes through a plane of O₄, and leaves it partly filled, with O₂)"], "other_endings": [], "bonding": "shortest distance across 1.64 Å (O–Si, the film's atom first); contacts within 1.17 times their covalent radii and 0.7 Å of both atoms' shortest: O–Si 2.8 per nm² at 1.64–1.65 Å, Ba–O 8.4 per nm² at 2.48–3.08 Å", "structure": {"cell_A": [[0.0, 7.298, 0.0], [-9.771, 0.0, 0.0], [0.0, 0.0, 56.0]], "symbols": "O O Si Si O O O O Si Si O O O O Si Si O O O O Si Si O O O O Si Si O O O O Si Si O O O O Si Si O O O O Si Si O O O O Si Si O O O O Si Si O O O O Si Si O O O O Si Si O O O O Si Si O O O O Si Si O O O O Si Si O O O O Si Si O O O O Ba Ba O O W W O O O O Ba Ba O O O O O O W W O O Ba Ba O O O O Ba Ba O O W W O O O O Ba Ba O O O O O O W W O O Ba Ba O O O O Ba Ba O O W W O O O O Ba Ba O O O O O O W W O O Ba Ba O O O O Ba Ba O O W W O O O O Ba Ba O O O O O O W W O O Ba Ba O O", "substrate_atoms": 96, "positions_from_the_learned_potential_A": [[-0.8, 0.76, 7.05], [-3.82, 2.74, 7.73], [-5.05, 1.63, 8.11], [-2.72, 3.28, 8.69], [-1.26, 2.75, 8.84], [-3.02, 4.59, 9.51], [-4.34, 1.02, 9.49], [-1.14, 6.36, 10.17], [-2.4, 5.53, 10.72], [-9.73, 0.05, 10.67], [-3.59, 6.47, 11.21], [-0.53, 0.91, 11.92], [-1.92, 4.55, 11.91], [-3.66, 2.74, 12.61], [-0.0, 1.82, 13.14], [-2.44, 3.65, 13.14], [-1.22, 2.74, 13.67], [-2.97, 4.56, 14.36], [-4.36, 0.91, 14.36], [-1.22, 6.39, 15.06], [-2.44, 5.47, 15.58], [-4.89, 0.0, 15.58], [-3.66, 6.39, 16.11], [-0.53, 0.91, 16.81], [-1.92, 4.56, 16.81], [-3.66, 2.74, 17.5], [-0.0, 1.82, 18.03], [-2.44, 3.65, 18.03], [-1.22, 2.74, 18.55], [-2.97, 4.56, 19.25], [-4.36, 0.91, 19.25], [-1.22, 6.39, 19.94], [-2.44, 5.47, 20.47], [-4.89, 0.0, 20.47], [-3.67, 6.39, 20.98], [-0.52, 0.9, 21.7], [-1.95, 4.57, 21.71], [-3.85, 2.91, 22.43], [-0.09, 1.9, 22.88], [-2.56, 3.72, 22.95], [-1.38, 2.69, 23.4], [-2.94, 4.63, 24.21], [-4.4, 0.96, 24.12], [-0.95, 6.22, 24.79], [-2.3, 5.47, 25.45], [-4.74, 0.05, 25.43], [-3.31, 6.68, 25.8], [-1.85, 4.62, 26.71], [-5.68, 0.76, 7.05], [-8.7, 2.74, 7.73], [-0.17, 1.63, 8.11], [-7.6, 3.28, 8.69], [-6.15, 2.75, 8.84], [-7.91, 4.59, 9.51], [-9.23, 1.02, 9.49], [-6.03, 6.36, 10.17], [-7.28, 5.53, 10.72], [-4.84, 0.05, 10.67], [-8.48, 6.47, 11.21], [-5.41, 0.91, 11.92], [-6.8, 4.55, 11.91], [-8.55, 2.74, 12.61], [-4.89, 1.82, 13.14], [-7.33, 3.65, 13.14], [-6.11, 2.74, 13.67], [-7.86, 4.56, 14.36], [-9.24, 0.91, 14.36], [-6.11, 6.39, 15.06], [-7.33, 5.47, 15.58], [0.0, 0.0, 15.58], [-8.55, 6.39, 16.11], [-5.41, 0.91, 16.81], [-6.8, 4.56, 16.81], [-8.55, 2.74, 17.5], [-4.89, 1.82, 18.03], [-7.33, 3.65, 18.03], [-6.11, 2.74, 18.55], [-7.86, 4.56, 19.25], [-9.24, 0.91, 19.25], [-6.11, 6.39, 19.94], [-7.33, 5.47, 20.47], [0.0, 0.0, 20.47], [-8.55, 6.38, 21.0], [-5.41, 0.92, 21.67], [-6.81, 4.56, 21.7], [-8.71, 2.9, 22.39], [-4.96, 1.85, 22.92], [-7.39, 3.66, 22.9], [-6.28, 2.63, 23.42], [-7.79, 4.57, 24.18], [-9.25, 1.08, 24.15], [-5.74, 6.12, 24.89], [-7.12, 5.45, 25.33], [-9.65, 7.29, 25.26], [-8.24, 6.59, 25.73], [-5.47, 0.83, 26.58], [-5.14, 5.97, 48.95], [-2.24, 2.32, 48.95], [-2.81, 4.81, 47.94], [-4.57, 1.16, 47.94], [-7.76, 4.79, 48.14], [-9.39, 1.14, 48.15], [-6.17, 5.34, 47.61], [-1.21, 1.69, 47.62], [-5.35, 3.69, 47.38], [-2.04, 0.04, 47.38], [-6.82, 7.17, 47.09], [-0.55, 3.51, 47.09], [-9.33, 6.19, 46.31], [-7.82, 2.54, 46.31], [-4.64, 6.13, 46.27], [-2.74, 2.49, 46.27], [-0.53, 1.47, 45.59], [-6.86, 5.12, 45.59], [-2.04, 4.94, 45.36], [-5.33, 1.29, 45.35], [-1.25, 3.31, 45.12], [-6.13, 6.96, 45.12], [-9.39, 3.8, 44.52], [-7.76, 0.16, 44.52], [-4.56, 3.85, 44.51], [-2.82, 0.19, 44.51], [-2.03, 2.68, 43.62], [-5.35, 6.32, 43.62], [-0.46, 6.41, 43.37], [-6.92, 2.78, 43.36], [-7.73, 5.26, 42.51], [-9.43, 1.61, 42.51], [-2.87, 5.31, 42.5], [-4.51, 1.62, 42.49], [-1.25, 5.79, 41.87], [-6.12, 2.14, 41.87], [-0.42, 4.19, 41.61], [-6.93, 0.54, 41.62], [-1.98, 0.37, 41.47], [-5.39, 4.02, 41.46], [-4.48, 6.66, 40.7], [-2.9, 3.0, 40.69], [-9.56, 6.66, 40.69], [-7.59, 3.01, 40.69], [-5.39, 2.0, 39.92], [-2.0, 5.65, 39.92], [-6.95, 5.48, 39.77], [-0.45, 1.83, 39.76], [-6.13, 3.88, 39.51], [-1.26, 0.23, 39.51], [-4.51, 4.36, 38.88], [-2.87, 0.74, 38.89], [-9.42, 4.4, 38.88], [-7.73, 0.75, 38.87], [-6.93, 3.26, 38.01], [-0.46, 6.88, 38.02], [-5.34, 6.97, 37.78], [-2.03, 3.35, 37.78], [-2.85, 5.83, 36.92], [-4.54, 2.18, 36.92], [-7.75, 5.87, 36.91], [-9.39, 2.19, 36.91], [-6.13, 6.35, 36.28], [-1.23, 2.71, 36.28], [-5.31, 4.76, 36.02], [-2.04, 1.11, 36.03], [-6.87, 0.94, 35.88], [-0.5, 4.58, 35.88], [-9.37, 7.23, 35.11], [-7.78, 3.57, 35.1], [-4.67, 7.22, 35.1], [-2.71, 3.57, 35.1], [-0.51, 2.56, 34.33], [-6.88, 6.22, 34.33], [-2.07, 6.04, 34.18], [-5.34, 2.39, 34.18], [-1.24, 4.45, 33.92], [-6.15, 0.79, 33.92], [-9.4, 4.92, 33.29], [-7.76, 1.31, 33.3], [-4.53, 4.97, 33.29], [-2.84, 1.32, 33.29], [-2.06, 3.8, 32.45], [-5.34, 0.15, 32.45], [-0.48, 0.27, 32.17], [-6.92, 3.86, 32.16], [-7.7, 6.39, 31.31], [-9.43, 2.72, 31.29], [-2.89, 6.48, 31.23], [-4.48, 2.75, 31.24], [-1.24, 6.9, 30.68], [-6.12, 3.2, 30.68], [-0.49, 5.25, 30.49], [-6.9, 1.6, 30.41], [-1.91, 1.52, 30.16], [-5.44, 5.12, 30.26], [-4.43, 0.51, 29.27], [-2.87, 4.11, 29.26], [-9.51, 0.37, 29.5], [-7.61, 4.04, 29.48], [-5.41, 3.12, 28.71], [-1.92, 6.76, 28.71], [-6.99, 6.53, 28.6], [-0.27, 2.79, 28.5], [-6.1, 4.95, 28.37], [-1.23, 1.27, 28.27], [-4.54, 5.54, 27.83], [-2.75, 1.9, 27.69], [-9.52, 5.29, 27.92], [-7.51, 1.69, 27.62], [-7.0, 4.51, 26.68], [-0.3, 0.7, 26.67]], "relaxed_positions_A": [[-0.8, 0.76, 7.05], [-3.82, 2.74, 7.73], [-5.05, 1.63, 8.11], [-2.72, 3.28, 8.69], [-1.26, 2.75, 8.84], [-3.02, 4.59, 9.51], [-4.34, 1.02, 9.49], [-1.14, 6.36, 10.17], [-2.4, 5.53, 10.72], [-9.73, 0.05, 10.67], [-3.59, 6.47, 11.21], [-0.53, 0.91, 11.92], [-1.92, 4.55, 11.91], [-3.66, 2.74, 12.61], [0.0, 1.82, 13.14], [-2.44, 3.65, 13.14], [-1.22, 2.74, 13.67], [-2.97, 4.56, 14.36], [-4.36, 0.91, 14.36], [-1.22, 6.39, 15.06], [-2.44, 5.47, 15.58], [-4.89, 0.0, 15.58], [-3.66, 6.39, 16.11], [-0.53, 0.91, 16.81], [-1.92, 4.56, 16.81], [-3.66, 2.74, 17.5], [0.0, 1.82, 18.03], [-2.44, 3.65, 18.03], [-1.22, 2.74, 18.55], [-2.97, 4.56, 19.25], [-4.36, 0.91, 19.25], [-1.22, 6.39, 19.94], [-2.44, 5.47, 20.47], [-4.89, 0.0, 20.47], [-3.66, 6.39, 20.99], [-0.52, 0.91, 21.69], [-1.96, 4.57, 21.71], [-3.84, 2.89, 22.44], [-0.1, 1.9, 22.88], [-2.55, 3.71, 22.96], [-1.39, 2.68, 23.42], [-2.93, 4.63, 24.21], [-4.43, 0.97, 24.14], [-0.87, 6.13, 24.82], [-2.27, 5.45, 25.46], [-4.69, 0.04, 25.45], [-3.23, 6.71, 25.76], [-1.87, 4.6, 26.72], [-5.68, 0.76, 7.05], [-8.7, 2.74, 7.73], [-0.17, 1.63, 8.11], [-7.6, 3.28, 8.69], [-6.15, 2.75, 8.84], [-7.91, 4.59, 9.51], [-9.23, 1.02, 9.49], [-6.03, 6.36, 10.17], [-7.28, 5.53, 10.72], [-4.84, 0.05, 10.67], [-8.48, 6.47, 11.21], [-5.41, 0.91, 11.92], [-6.8, 4.55, 11.91], [-8.55, 2.74, 12.61], [-4.89, 1.82, 13.14], [-7.33, 3.65, 13.14], [-6.11, 2.74, 13.67], [-7.86, 4.56, 14.36], [-9.24, 0.91, 14.36], [-6.11, 6.39, 15.06], [-7.33, 5.47, 15.58], [0.0, 0.0, 15.58], [-8.55, 6.39, 16.11], [-5.41, 0.91, 16.81], [-6.8, 4.56, 16.81], [-8.55, 2.74, 17.5], [-4.89, 1.82, 18.03], [-7.33, 3.65, 18.03], [-6.11, 2.74, 18.55], [-7.86, 4.56, 19.25], [-9.24, 0.91, 19.25], [-6.11, 6.39, 19.94], [-7.33, 5.47, 20.47], [0.0, 0.0, 20.47], [-8.55, 6.39, 21.0], [-5.42, 0.92, 21.68], [-6.8, 4.56, 21.69], [-8.72, 2.91, 22.38], [-4.97, 1.84, 22.93], [-7.4, 3.67, 22.89], [-6.3, 2.63, 23.42], [-7.79, 4.61, 24.15], [-9.27, 1.07, 24.14], [-5.69, 6.1, 24.93], [-7.09, 5.46, 25.33], [-9.62, 7.27, 25.25], [-8.18, 6.62, 25.73], [-5.37, 0.79, 26.67], [-5.14, 5.98, 48.92], [-2.24, 2.33, 48.91], [-2.81, 4.81, 47.91], [-4.57, 1.17, 47.9], [-7.76, 4.8, 48.11], [-9.39, 1.15, 48.12], [-6.17, 5.35, 47.58], [-1.21, 1.7, 47.58], [-5.35, 3.7, 47.34], [-2.04, 0.05, 47.35], [-6.82, 7.17, 47.06], [-0.55, 3.52, 47.06], [-9.33, 6.2, 46.28], [-7.82, 2.55, 46.28], [-4.64, 6.14, 46.24], [-2.74, 2.5, 46.24], [-0.53, 1.48, 45.56], [-6.86, 5.13, 45.56], [-2.04, 4.95, 45.33], [-5.34, 1.3, 45.32], [-1.26, 3.32, 45.09], [-6.13, 6.97, 45.08], [-9.39, 3.81, 44.48], [-7.76, 0.17, 44.49], [-4.56, 3.85, 44.48], [-2.82, 0.2, 44.48], [-2.03, 2.69, 43.58], [-5.35, 6.33, 43.58], [-0.46, 6.41, 43.34], [-6.92, 2.79, 43.33], [-7.73, 5.27, 42.48], [-9.43, 1.62, 42.48], [-2.87, 5.31, 42.46], [-4.51, 1.63, 42.46], [-1.25, 5.79, 41.84], [-6.12, 2.15, 41.84], [-0.42, 4.2, 41.58], [-6.93, 0.55, 41.59], [-1.98, 0.38, 41.44], [-5.39, 4.02, 41.43], [-4.48, 6.67, 40.66], [-2.9, 3.01, 40.66], [-9.56, 6.67, 40.66], [-7.59, 3.02, 40.66], [-5.39, 2.01, 39.88], [-2.0, 5.66, 39.88], [-6.96, 5.48, 39.74], [-0.45, 1.83, 39.73], [-6.13, 3.89, 39.48], [-1.26, 0.24, 39.48], [-4.52, 4.37, 38.85], [-2.87, 0.75, 38.85], [-9.42, 4.41, 38.84], [-7.73, 0.76, 38.84], [-6.93, 3.27, 37.98], [-0.46, 6.89, 37.98], [-5.34, 6.98, 37.75], [-2.03, 3.36, 37.74], [-2.85, 5.84, 36.89], [-4.54, 2.19, 36.89], [-7.75, 5.88, 36.88], [-9.39, 2.2, 36.87], [-6.14, 6.36, 36.25], [-1.23, 2.71, 36.25], [-5.31, 4.76, 35.99], [-2.04, 1.12, 36.0], [-6.87, 0.94, 35.85], [-0.5, 4.59, 35.84], [-9.37, 7.24, 35.08], [-7.78, 3.58, 35.07], [-4.68, 7.23, 35.07], [-2.71, 3.58, 35.07], [-0.51, 2.57, 34.3], [-6.88, 6.23, 34.3], [-2.07, 6.05, 34.15], [-5.34, 2.4, 34.14], [-1.25, 4.45, 33.89], [-6.15, 0.8, 33.89], [-9.4, 4.93, 33.26], [-7.76, 1.32, 33.27], [-4.53, 4.97, 33.26], [-2.84, 1.33, 33.25], [-2.06, 3.81, 32.42], [-5.34, 0.16, 32.41], [-0.47, 0.25, 32.16], [-6.92, 3.86, 32.14], [-7.71, 6.38, 31.31], [-9.43, 2.72, 31.29], [-2.9, 6.49, 31.21], [-4.49, 2.74, 31.23], [-1.23, 6.89, 30.67], [-6.13, 3.19, 30.67], [-0.5, 5.24, 30.47], [-6.92, 1.59, 30.4], [-1.9, 1.51, 30.15], [-5.42, 5.12, 30.24], [-4.43, 0.5, 29.26], [-2.88, 4.11, 29.25], [-9.52, 0.34, 29.49], [-7.61, 4.06, 29.48], [-5.44, 3.11, 28.69], [-1.93, 6.77, 28.69], [-6.98, 6.52, 28.58], [-0.25, 2.77, 28.5], [-6.1, 4.96, 28.37], [-1.23, 1.26, 28.25], [-4.56, 5.52, 27.77], [-2.74, 1.91, 27.67], [-9.52, 5.27, 27.89], [-7.49, 1.68, 27.58], [-7.01, 4.5, 26.67], [-0.3, 0.67, 26.66]], "largest_force_eV_per_A": 0.019}, "notes_on_the_results": {"warnings": ["Alone, the slab of SiO₂ has states deep in its gap, as a face that isn't fully reconstructed does. Its bare levels, the dipole and the work may therefore be far from a real surface's, and so may the line-up where the crystals hardly bond.", "Ba₃W₂O₉'s bare levels, and so the dipole, are those of its partly filled plane, and may be far from a real surface's. So may the line-up, where the crystals hardly bond.", "The joined cell has rearranged, moving an atom of O in SiO₂ by 3.8 Å, and another search could end elsewhere.", "Alone, the slab of SiO₂ has rearranged, moving an atom of O by 2.2 Å. Its bare levels are that slab's, and the work is measured against it."]}, "run_times": ["structure search with the learned potential PET-MAD and D3 (208 atoms): 891 s on 16 vCPUs (AMD EPYC).", "r²SCAN+rVV10 potentials and edges of a bulk crystal in our DFT code, 2 runs (6 to 28 atoms): 6 to 11 s each on 16 vCPUs (AMD EPYC, Intel Xeon).", "HSE06 band edges of a bulk crystal in our DFT code (6 atoms): 8 s on 16 vCPUs (AMD EPYC).", "HSE06 band edges of a bulk crystal in our DFT code (28 atoms): 9 s on 60 vCPUs (AMD EPYC).", "r²SCAN+rVV10 relaxation of a slab in our DFT code, 3 runs (96 to 208 atoms): 75 to 388 s each on 16 vCPUs (Intel Xeon).", "r²SCAN+rVV10 single point of a slab in our DFT code, 3 runs (96 to 208 atoms): 79 to 342 s each on 16 vCPUs (Intel Xeon)."]}